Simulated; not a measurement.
{"formula": "CsLi3Y2S5", "space_group": "Cmcm", "property": "band gap", "method": {"name": "HSE06, without phonons or spin–orbit coupling, but for the values that name the coupling", "program": "dft", "known_error": "In our tests on 150 semiconductors to which it gave 1 to 4 eV, HSE06 missed the measured gap by 0.3 eV on average, and was up to about 1 eV too narrow in ionic ones."}, "notes": ["Coordinates of k are in the reciprocal axes of the conventional cell."], "structure": {"cell": {"a": 4.019, "b": 14.683, "c": 16.92}, "sites": [["Cs", "4c", 0, 0.071, 0.25], ["Li", "4c", 0, 0.3597, 0.25], ["Li", "8f", 0, 0.4207, 0.5426], ["Y", "8f", 0, 0.194, 0.5942], ["S", "4c", 0, 0.7723, 0.25], ["S", "8f", 0, 0.176, 0.0674], ["S", "8f", 0, 0.4306, 0.1088]], "relaxed_in": "r²SCAN", "starting_structure": "a guess, made by putting other elements into another crystal's structure, and relaxing or resizing it with learned potentials"}, "values": {"band_gap_eV": 3.53, "gap_type": "indirect", "valence_top_at": "Γ", "conduction_bottom_at": "zone-boundary point k = (0, 1, 0)", "least_direct_gap_eV": 3.66, "least_direct_gap_at": "zone-boundary point k = (0, 1, 0)", "band_gap_with_spin_orbit_eV": 3.5}, "ground_state": {"method": "r²SCAN", "program": "dft", "energy_above_hull_meV_per_atom": 0, "band_gap_eV": 2.97, "magnetic_order": "none"}, "notes_on_the_results": {"notes": ["The gap with spin–orbit coupling is HSE06's, less the 0.03 eV that the coupling takes from the gap in r²SCAN on this structure."]}, "run_times": {"this_property": ["HSE06 single point with band energies (22 atoms, 20 k-points, bands at 5 k-points): 39 s on 16 vCPUs (Intel Xeon).", "r²SCAN+SOC single point with band energies (22 atoms, 20 k-points, with a search for the band edges over many further k-points): 36 s on 16 vCPUs (Intel Xeon).", "Together these used 20 vCPU-minutes.", "Of these, the runs added for a study of the band edges with spin–orbit coupling (methods run: r²SCAN+SOC) used 9.6 vCPU-minutes.", "A calculation may also rest on runs that weren't added for it."]}}